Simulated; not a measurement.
{"formula": "SnGe2O4", "space_group": "P4_2/mbc", "property": "effective masses", "method": {"name": "r²SCAN without spin–orbit coupling or phonons, as the bare bands' conductivity masses, averaged over each edge's carriers at 300 K", "program": "The DFT code and BoltzTraP2 26.3.1", "known_error": "In our tests against HSE06 with spin–orbit coupling, r²SCAN's mean masses were 8% off for the electrons of 12 semiconductors and 13% off for the holes of nine, which were mostly too light."}, "notes": ["A carrier's mass is the harmonic mean over directions.", "The distance to the next band is the least at one k-point, among the states within 0.1 eV of the edge.", "The remaining notes are on the crystal's structure and ground state.", "The gap in r²SCAN is typically 20 to 30% too narrow, by our tests."], "structure": {"cell": {"a": 8.339, "c": 6.073}, "sites": [["Sn", "4d", 0, 0.5, 0.25], ["Ge", "8h", 0.1585, 0.1711, 0], ["O", "8g", 0.3236, 0.8236, 0.25], ["O", "8h", 0.1082, 0.6269, 0]], "relaxed_in": "r²SCAN", "starting_structure": "a guess, made by putting other elements into another crystal's structure, and relaxing or resizing it with learned potentials"}, "values": {"electron_mass_mₑ": 0.44, "electron_masses_by_direction_mₑ": {"in the ab plane": 0.44, "along c": 0.43}, "electron_density_of_states_mass_mₑ": 0.43, "effective_density_of_conduction_states_at_300_K_per_cm3": 7e+18, "conduction_bottom_at": "Γ", "distance_to_the_next_conduction_band_eV": 0.86, "hole_mass_mₑ": 1.4, "hole_masses_by_direction_mₑ": {"in the ab plane": 1.5, "along c": 1.2}, "hole_density_of_states_mass_mₑ": 3.2, "effective_density_of_valence_states_at_300_K_per_cm3": 1.5e+20, "valence_top_at": "M", "distance_to_the_next_valence_band_eV": 0.0}, "ground_state": {"method": "r²SCAN", "program": "dft", "energy_above_hull_meV_per_atom": 142, "magnetic_order": "none"}, "notes_on_the_results": {"notes": ["Two bands meet at the valence top."]}, "run_times": {"this_property": ["r²SCAN single point with band energies, 6 runs (28 atoms, 24 k-points): from 12 s (bands at 24 k-points) to 42 s (bands at 320 k-points) on 16 vCPUs (AMD EPYC), summing to 3.0 min.", "r²SCAN single point with band energies (28 atoms, 24 k-points, bands at 1 k-point): 16 s on 4 vCPUs (AMD EPYC).", "BoltzTraP2, band interpolation and Boltzmann transport (28 atoms, 4 bands, 584 irreducible k-points): 13 s on 4 vCPUs (Intel Xeon).", "Together these used 50 vCPU-minutes."]}}